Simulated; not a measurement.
{"step": "Al(EtCp)(CH3)* → Al(CH3)* + (EtCp)*", "abbreviations": {"EtCp": "ethylcyclopentadienyl, C7H9"}, "face": "NiAl(110)", "method": "r²SCAN+rVV10 single points in two plane-wave PAW programs, our DFT code and VASP 6.6.1 (at 600 eV, mostly on its GW or hard potentials, with real-space projectors and from a rough start in RPBE), on a saddle and the minima on its two sides, as rev-vdW-DF2 made them from a learned potential's path. They share the slab of 64 atoms, the k-mesh and the smearing. Both values are without spin, so that they can be compared. rev-vdW-DF2 found no moment at the saddle, though r²SCAN may have a lower, magnetic state. The minima needn't be the lowest states of the reactants and products, and a star marks what is adsorbed. This tests the programs, and says nothing of the functional's own error.", "bonded": {"before": "Al to 2 Al and 2 Ni", "top": "Al to 2 Al and 2 Ni; C to 1 Ni", "after": "Al to 2 Al and 2 Ni; C to 1 Ni (×2); C to 1 Al and 1 Ni"}, "top_above_the_minimum_before_it_eV": {"our DFT code": 0.278, "VASP": 0.274, "difference": "0.004 eV, 1.4% of their mean size"}, "top_above_the_minimum_after_it_eV": {"our DFT code": 0.337, "VASP": 0.344, "difference": "0.007 eV, 2.1% of their mean size"}, "run_times": ["r²SCAN+rVV10 single point on a slab in our DFT code, with a search for lower electronic states, 3 runs (85 atoms): 111 to 143 s each on 16 vCPUs (AMD EPYC)."]}